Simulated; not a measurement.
{"series": "Pairs of Hf on a site of Al with a defect on a site of Al in θ-Al2O3, at the charge 0", "what_changes": "the partner", "about": "These values are gathered from the members' own records, and the series may have further members that aren't given here. A pair of members is compared in the methods that have both. The methods disagree on it if two put it in opposite orders, each by more than any stated margin, and it's otherwise too close to tell if one is within that margin. Signs are counted likewise. A percentage is null where the mean size is within the margin. Agreement between methods doesn't show that they're right.", "quantities": [{"quantity": "the relaxation volume, in Å³", "methods_and_checks": ["Plane-wave PAW DFT, from supercells' stresses, with each method on its own lattice. Against measurements, and as a share of their mean size, HSE06 missed the volumes of 12 dopants in Si, Ge, GaAs and diamond by 20% on average, the pressure shifts of 16 levels in Si, Ge, GaAs and InP by 19%, and the traceless dipoles of 6 defects in Si and diamond by 26%, with every clear sign right. Most of those levels' shifts are largely the band's own. No other host was checked, and so no oxide or nitride."], "members": [{"member": "Hf on a site of Al", "HSE06": 21.1, "DD-r²SCAN": 20.9, "r²SCAN": 20.9}, {"member": "Mg on a site of Al", "HSE06": 15.9, "DD-r²SCAN": 15.6, "r²SCAN": 15.6, "HSEsol": 15.3}, {"member": "Si on a site of Al", "HSE06": 13.2, "DD-r²SCAN": 12.9, "r²SCAN": 13.0}, {"member": "a vacancy of Al", "HSE06": 6.8, "DD-r²SCAN": 6.7, "r²SCAN": 6.3}], "agreement": {"margin": 0.7, "all methods": {"on_each_member's_sign": {"agree": 4, "disagree": 0}, "on_each_pair's_order": {"agree": 6, "disagree": 0}}, "DD-r²SCAN against HSE06": {"on_each_member's_sign": {"agree": 4, "disagree": 0}, "on_each_pair's_order": {"agree": 6, "disagree": 0}, "mean_difference": -0.225, "mean_absolute_difference_as_percent_of_the_mean_size": 1.6, "mean_absolute_difference_in_changes_between_members_as_percent_of_their_mean_size": 1.5}, "r²SCAN against HSE06": {"on_each_member's_sign": {"agree": 4, "disagree": 0}, "on_each_pair's_order": {"agree": 6, "disagree": 0}, "mean_difference": -0.3, "mean_absolute_difference_as_percent_of_the_mean_size": 2.1, "mean_absolute_difference_in_changes_between_members_as_percent_of_their_mean_size": 2.2}}}]}